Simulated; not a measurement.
{"subject": "Diffusion of O along the Σ5 (310)[001] symmetric tilt boundary of Cu (fcc)", "series": ["Solutes and the host's own atoms diffusing along the Σ5 (310)[001] symmetric tilt boundary of Cu (fcc), in which the moving element changes", "Diffusion of O along grain boundaries of Cu (fcc), in which the boundary changes", "Diffusion of O along the Σ5 (310)[001] symmetric tilt boundary of metals, in which the host changes"], "method": "Plane-wave PAW r²SCAN, at a cutoff of 540 eV, with no spin–orbit coupling, zero-point energy, tunnelling or entropy. The periodic cell has 160 sites and one defect, 9.1 Å from its images. Its size is fixed, as are the atoms at its second boundary, 11.6 Å away. The perfect crystal's cell has 108 sites, and meshes that are about as dense. A learned potential proposed the defect's forms and the hops between them, some of several atoms at once, within about 4.5 Å of the boundary. An optimiser of ours then relaxed on r²SCAN's forces the forms that might be lowest, and the forms and saddles of the lowest routes, aiming at 0.03 eV/Å, on 4 k-points and with a Gaussian smearing of 0.25 eV. Those runs had no spin. Hops in which atoms pass from site to site in a ring round the cell were left out. Each relaxed hop was traced from end to end, in steps that move no atom by more than about 1 Å, so a short one may have no points but its ends and its top. No frequencies were calculated. Each energy is a single point on 32 k-points, with a search for lower electronic states, extrapolated from a smearing of 0.15 eV. There the program solves a few k-points and interpolates to the rest, and the search's trials take a coarser mesh. The other methods are such single points on r²SCAN's deciding structures, on 32 k-points, scaled to their own volume of Cu: PBEsol (510 eV, lengths × 0.9964) and RPBE (510 eV, lengths × 1.0269). Lengths, charges and moments are r²SCAN's. A route is a chain of hops that carries O on without end, at least partly along the named direction, and its migration barrier is its highest point over that defect's lowest form. Each activation energy counts from the lowest state in its own cell, so where the boundary binds the mover it can have a higher one than the crystal and still carry more. An activation energy adds the cost of forming that defect from the lowest state of O in the same cell, with the host's atoms taken from or given to the perfect crystal. O was made to travel only as an interstitial.", "known_errors": "In random cases without a gap, a second search, twice as hard and on another potential, changed the easiest direction's value by 0.03 eV on average (2% of the mean value), and by over 0.1 eV in 4 of 32, and the other direction's by 0.02 eV on average (1% of the mean value), and by over 0.1 eV in 3 of 32. In tests, mostly of metals' grain boundaries, a new search in a cell of about twice the area changed the easiest direction's value by 0.15 eV on average (8% of the mean value), and by over 0.1 eV in 7 of 12, and the other direction's by 0.13 eV on average (6% of the mean value), and by over 0.1 eV in 3 of 11. One ordered boundary or interface at 0 K isn't a real one, which is more disordered and has many routes.", "lab_check": "This sort missed its lab check, of activation energies in metals. Differences between guests in one metal were off by 0.41 eV, or 148% of their measured size. Differences between metals' self-diffusion were off by 0.50 eV, or 54% of their measured size. Most guests' measurements are of the triple product, which includes segregation, and were compared with the route's top over the guest in the perfect crystal. The median of three of our higher-energy boundaries stood for a polycrystal. Each was taken in its easiest direction, though a real polycrystal needs the harder ones too.", "clean_boundary": {"method": "r²SCAN", "crystal": "fcc", "sigma": 5, "disorientation_deg": 36.87, "energy_J_m2": 0.972, "excess_volume_A": 0.33, "work_of_separation_J_m2": 2.82, "roomiest_hole_radius_A": 2.03, "roomiest_hole_radius_in_the_bulk_A": 1.79, "repeat_in_coincidence_cells": 1, "found_by": "A search of 1,189 trials on interatomic potentials, ranked by the learned PET-MAD, varied the grains' slide, the boundary's number of atoms and its repeat, at the crystal's composition. r²SCAN relaxed the lowest candidates, and this is the lowest of those that ended soundly, or the simplest that ties with it."}, "in_the_perfect_crystal": [{"defect": "O on a site", "searched": {"PET-MAD": {"starts": 5, "forms": 1}, "r²SCAN": {"forms": 1}}, "forms": [{"form": "A", "O": {"neighbours_A": {"Cu": [2.0, 2.0, 2.0, 2.0]}, "next_atom_beyond_those_A": 2.66, "Voronoi_volume_A3": 10.8, "from_the_nearest_Cu_site_A": 0.98, "Bader_charge_e": -1.06}, "over_the_lowest_form_eV": {"r²SCAN": 0.0}}], "lowest_form_over_the_lowest_state_of_O_here_eV": {"r²SCAN": 0.28, "PBEsol": 0.25, "RPBE": 0.21}}, {"defect": "O as an interstitial", "searched": {"PET-MAD": {"starts": 23, "forms": 2, "paths": 8}, "r²SCAN": {"forms": 2, "paths": 1}}, "forms": [{"form": "A", "O": {"neighbours_A": {"Cu": [1.96, 1.96, 1.96, 1.97, 1.97, 1.97]}, "next_atom_beyond_those_A": 3.13, "Voronoi_volume_A3": 7.6, "Bader_charge_e": -1.17}, "over_the_lowest_form_eV": {"r²SCAN": 0.0}}, {"form": "B", "O": {"neighbours_A": {"Cu": [1.85, 1.85, 1.85, 1.85]}, "next_atom_beyond_those_A": 2.99, "Voronoi_volume_A3": 9.1, "Bader_charge_e": -1.09}, "over_the_lowest_form_eV": {"r²SCAN": 0.46}}], "lowest_form_over_the_lowest_state_of_O_here_eV": {"r²SCAN": 0.0, "PBEsol": 0.0, "RPBE": 0.0}, "main_hops": [{"hop": 1, "between_forms": ["A", "B"], "atoms_that_move_A": [["O", 1.54]], "O_at_the_top": {"neighbours_A": {"Cu": [1.84, 1.84, 1.85, 2.1]}, "next_atom_beyond_those_A": 2.49, "Voronoi_volume_A3": 8.6, "Bader_charge_e": -1.1}, "top_over_its_two_ends_eV": {"r²SCAN": [0.59, 0.14]}, "top_over_the_lowest_form_eV": {"r²SCAN": 0.59}}], "lowest_route_in_any_direction": {"hops_in_a_repeat": 2, "repeat_A": 2.53, "highest_hop": 1, "migration_barrier_eV": {"r²SCAN": 0.59, "PBEsol": 0.57, "RPBE": 0.47}}}], "at_the_boundary": [{"defect": "O on a site", "searched": {"PET-MAD": {"starts": 25, "forms": 11}, "r²SCAN": {"forms": 2}}, "forms": [{"form": "A", "O": {"height_A": 0.93, "neighbours_A": {"Cu": [1.96, 1.97, 1.98, 2.01]}, "next_atom_beyond_those_A": 2.75, "Voronoi_volume_A3": 11.2, "from_the_nearest_Cu_site_A": 1.02, "Bader_charge_e": -1.08}, "over_the_lowest_form_eV": {"r²SCAN": 0.0}}], "lowest_form_over_the_lowest_state_of_O_here_eV": {"r²SCAN": 0.21, "PBEsol": 0.18, "RPBE": 0.12}}, {"defect": "O as an interstitial", "searched": {"PET-MAD": {"starts": 68, "forms": 18, "paths": 109}, "r²SCAN": {"forms": 6, "paths": 4, "further_tops_looked_at": 5}}, "forms": [{"form": "A", "O": {"height_A": 0.2, "neighbours_A": {"Cu": [1.95, 2.04, 2.05, 2.05, 2.06, 2.13, 2.54]}, "next_atom_beyond_those_A": 3.28, "Voronoi_volume_A3": 8.5, "Bader_charge_e": -1.16}, "over_the_lowest_form_eV": {"r²SCAN": 0.0}}, {"form": "B", "O": {"height_A": 0.82, "neighbours_A": {"Cu": [1.95, 1.97, 1.97, 2.0, 2.13]}, "next_atom_beyond_those_A": 2.71, "Voronoi_volume_A3": 9.5, "Bader_charge_e": -1.11}, "over_the_lowest_form_eV": {"r²SCAN": 0.18}}, {"form": "C", "O": {"height_A": 0.01, "neighbours_A": {"Cu": [2.02, 2.13, 2.15, 2.16, 2.16, 2.24, 2.25]}, "next_atom_beyond_those_A": 2.85, "Voronoi_volume_A3": 9.0, "Bader_charge_e": -1.1}, "over_the_lowest_form_eV": {"r²SCAN": 0.18}}, {"form": "D", "O": {"height_A": 1.13, "neighbours_A": {"Cu": [1.9, 1.9, 1.94, 1.95]}, "next_atom_beyond_those_A": 2.72, "Voronoi_volume_A3": 9.9, "Bader_charge_e": -1.09}, "over_the_lowest_form_eV": {"r²SCAN": 0.25}}, {"form": "E", "O": {"height_A": 0.01, "neighbours_A": {"Cu": [1.95, 1.95, 1.96, 1.98, 1.99]}, "next_atom_beyond_those_A": 2.92, "Voronoi_volume_A3": 9.2, "Bader_charge_e": -1.12}, "over_the_lowest_form_eV": {"r²SCAN": 0.31}}], "lowest_form_over_the_lowest_state_of_O_here_eV": {"r²SCAN": 0.0, "PBEsol": 0.0, "RPBE": 0.0}, "main_hops": [{"hop": 1, "between_forms": ["D", "C"], "atoms_that_move_A": [["O", 1.9]], "O_at_the_top": {"height_A": 1.06, "neighbours_A": {"Cu": [1.89, 1.92, 1.93, 2.16, 2.3]}, "next_atom_beyond_those_A": 2.73, "Voronoi_volume_A3": 9.9, "Bader_charge_e": -1.1}, "top_over_its_two_ends_eV": {"r²SCAN": [0.07, 0.13]}, "top_over_the_lowest_form_eV": {"r²SCAN": 0.32}}, {"hop": 2, "between_forms": ["A", "B"], "atoms_that_move_A": [["O", 2.28]], "O_at_the_top": {"height_A": 0.82, "neighbours_A": {"Cu": [1.9, 1.9, 1.93]}, "next_atom_beyond_those_A": 2.19, "Voronoi_volume_A3": 9.7, "Bader_charge_e": -1.1}, "top_over_its_two_ends_eV": {"r²SCAN": [0.36, 0.18]}, "top_over_the_lowest_form_eV": {"r²SCAN": 0.36}}, {"hop": 3, "between_forms": ["D", "E"], "atoms_that_move_A": [["O", 2.2], ["Cu", 0.9]], "O_at_the_top": {"height_A": 0.61, "neighbours_A": {"Cu": [1.91, 1.91, 1.98, 2.03]}, "next_atom_beyond_those_A": 2.31, "Voronoi_volume_A3": 9.2, "Bader_charge_e": -1.12}, "top_over_its_two_ends_eV": {"r²SCAN": [0.26, 0.2]}, "top_over_the_lowest_form_eV": {"r²SCAN": 0.51}}, {"hop": 4, "between_forms": ["C", "E"], "atoms_that_move_A": [["O", 2.52]], "O_at_the_top": {"height_A": 0.0, "neighbours_A": {"Cu": [1.87, 1.87, 1.94, 1.95]}, "next_atom_beyond_those_A": 2.59, "Voronoi_volume_A3": 9.3, "Bader_charge_e": -1.11}, "top_over_its_two_ends_eV": {"r²SCAN": [0.58, 0.46]}, "top_over_the_lowest_form_eV": {"r²SCAN": 0.77}}], "lowest_route_along_[001]": {"hops_in_a_repeat": 2, "repeat_A": {"[001]": 3.58, "[1-30]": 0.0}, "highest_hop": 2, "migration_barrier_eV": {"r²SCAN": 0.36, "PBEsol": 0.32, "RPBE": 0.27}}, "lowest_route_along_[1-30]": {"hops_in_a_repeat": 3, "repeat_A": {"[001]": 0.0, "[1-30]": 5.65}, "highest_hop": 4, "migration_barrier_eV": {"r²SCAN": 0.77, "PBEsol": 0.71, "RPBE": 0.6}}}], "result": {"in the perfect crystal": {"carried_in_r²SCAN_by": "O as an interstitial", "activation_energy_eV": {"r²SCAN": 0.59, "PBEsol": 0.57, "RPBE": 0.47}}, "along [001]": {"carried_in_r²SCAN_by": "O as an interstitial", "activation_energy_eV": {"r²SCAN": 0.36, "PBEsol": 0.32, "RPBE": 0.27}}, "along [1-30]": {"carried_in_r²SCAN_by": "O as an interstitial", "activation_energy_eV": {"r²SCAN": 0.77, "PBEsol": 0.71, "RPBE": 0.6}}, "segregation_energy_eV_negative_if_bound": {"r²SCAN": -1.06, "PBEsol": -1.04, "RPBE": -0.88}, "easiest_top_over_the_lowest_state_in_the_perfect_crystal_eV": {"r²SCAN": -0.7, "PBEsol": -0.73, "RPBE": -0.62}, "easiest_direction_less_the_perfect_crystal_eV": {"r²SCAN": -0.24, "PBEsol": -0.26, "RPBE": -0.2}, "agreement": "The methods agree on the sign. In r²SCAN, PBEsol and RPBE the activation energy is lower along the boundary. They span 0.06 eV, or 23% of the largest.", "with_the_segregation_energy_counted": {"about": "That difference plus the segregation energy is the change in the activation energy of the flux of O, while it's dilute and in equilibrium with the perfect crystal. A strongly bound one soon fills its sites, and then gains less.", "easiest_direction_less_the_perfect_crystal_eV": {"r²SCAN": -1.3, "PBEsol": -1.3, "RPBE": -1.08}, "agreement": "The methods agree on the sign. In r²SCAN, PBEsol and RPBE that flux has a lower activation energy along the boundary. They span 0.22 eV, or 17% of the largest."}, "log10_rates": {"about": "The common logarithm of (kT/h) exp(−E/kT), per second, with that activation energy as E. The prefactor is assumed, and entropies and correlation are left out, so it may be off by a few powers of ten.", "at_100_C": {"easiest direction": {"r²SCAN": 8.0, "PBEsol": 8.6, "RPBE": 9.2, "spread": 1.2}, "perfect crystal": {"r²SCAN": 4.9, "PBEsol": 5.2, "RPBE": 6.5, "spread": 1.6}}, "at_400_C": {"easiest direction": {"r²SCAN": 10.5, "PBEsol": 10.8, "RPBE": 11.1, "spread": 0.6}, "perfect crystal": {"r²SCAN": 8.7, "PBEsol": 8.9, "RPBE": 9.6, "spread": 0.9}}}}, "structures": {"of": "O as an interstitial, at the boundary, relaxed in r²SCAN", "cell_A": [[7.1513, 5.6536, 0.0], [-7.1513, 5.6536, 0.0], [0.0, 0.0, 23.2678]], "boundary_at_z_A": 11.63, "symbols": "Cu Cu Cu Cu Cu Cu Cu Cu Cu Cu Cu Cu Cu Cu Cu Cu Cu Cu Cu Cu Cu Cu Cu Cu Cu Cu Cu Cu Cu Cu Cu Cu Cu Cu Cu Cu Cu Cu Cu Cu Cu Cu Cu Cu Cu Cu Cu Cu Cu Cu Cu Cu Cu Cu Cu Cu Cu Cu Cu Cu Cu Cu Cu Cu Cu Cu Cu Cu Cu Cu Cu Cu Cu Cu Cu Cu Cu Cu Cu Cu Cu Cu Cu Cu Cu Cu Cu Cu Cu Cu Cu Cu Cu Cu Cu Cu Cu Cu Cu Cu Cu Cu Cu Cu Cu Cu Cu Cu Cu Cu Cu Cu Cu Cu Cu Cu Cu Cu Cu Cu Cu Cu Cu Cu Cu Cu Cu Cu Cu Cu Cu Cu Cu Cu Cu Cu Cu Cu Cu Cu Cu Cu Cu Cu Cu Cu Cu Cu Cu Cu Cu Cu Cu Cu Cu Cu Cu Cu Cu Cu O", "lowest_form_A": [[-0.89, 10.37, 0.0], [-2.68, 6.55, 0.0], [-2.68, 8.78, 1.15], [-0.89, 7.06, 1.56], [-0.89, 7.06, 21.7], [-2.68, 8.78, 22.12], [2.68, 4.71, 0.0], [0.89, 0.9, 0.0], [0.89, 3.13, 1.15], [2.68, 1.4, 1.56], [2.68, 1.4, 21.7], [0.89, 3.13, 22.12], [2.68, 10.37, 0.0], [0.89, 6.55, 0.0], [0.89, 8.78, 1.15], [2.68, 7.06, 1.56], [2.68, 7.06, 21.7], [0.89, 8.78, 22.12], [6.26, 10.37, 0.0], [4.47, 6.55, 0.0], [4.47, 8.78, 1.15], [6.26, 7.06, 1.56], [6.26, 7.06, 21.7], [4.47, 8.78, 22.12], [-2.68, 11.01, 2.09], [-0.89, 9.35, 2.7], [-2.68, 7.6, 3.28], [-0.89, 5.93, 3.82], [-2.68, 9.89, 4.38], [-0.89, 8.19, 4.96], [-2.68, 6.49, 5.52], [-0.9, 10.45, 6.07], [-2.68, 8.75, 6.64], [-0.88, 7.05, 7.22], [-2.68, 11.01, 7.78], [-0.9, 9.33, 8.31], [-2.67, 7.59, 8.9], [-0.86, 5.93, 9.51], [-2.69, 9.89, 10.04], [-0.86, 8.17, 10.46], [-2.46, 6.51, 11.42], [-0.92, 10.35, 11.63], [-0.94, 8.17, 12.78], [-2.67, 9.96, 13.24], [-0.94, 5.95, 13.73], [-2.68, 7.65, 14.42], [-0.89, 9.36, 14.94], [-2.66, 11.04, 15.5], [-0.9, 7.07, 16.05], [-2.67, 8.78, 16.65], [-0.88, 10.46, 17.19], [-2.68, 6.5, 17.74], [-0.89, 8.2, 18.31], [-2.68, 9.9, 18.9], [-0.9, 5.94, 19.45], [-2.68, 7.61, 19.98], [-0.89, 9.35, 20.57], [-2.68, 11.01, 21.18], [0.89, 5.36, 2.09], [2.68, 3.69, 2.7], [0.89, 1.95, 3.28], [2.68, 0.27, 3.82], [0.9, 4.23, 4.37], [2.68, 2.53, 4.96], [0.89, 0.83, 5.52], [2.68, 4.79, 6.08], [0.9, 3.09, 6.63], [2.68, 1.4, 7.21], [0.9, 5.36, 7.77], [2.69, 3.67, 8.32], [0.89, 1.94, 8.9], [2.69, 0.25, 9.42], [0.91, 4.24, 10.04], [2.68, 2.56, 10.46], [0.68, 0.86, 11.43], [2.68, 4.82, 11.63], [2.68, 2.68, 12.89], [0.89, 4.32, 13.24], [2.68, 0.28, 13.82], [0.9, 2.0, 14.42], [2.68, 3.74, 15.0], [0.88, 5.39, 15.5], [2.68, 1.42, 16.06], [0.89, 3.13, 16.65], [2.68, 4.83, 17.21], [0.9, 0.85, 17.74], [2.68, 2.55, 18.31], [0.89, 4.25, 18.9], [2.68, 0.28, 19.44], [0.89, 1.96, 19.98], [2.68, 3.7, 20.57], [0.89, 5.36, 21.18], [0.89, 11.01, 2.09], [2.68, 9.35, 2.7], [0.9, 7.6, 3.28], [2.68, 5.92, 3.82], [0.89, 9.89, 4.38], [2.68, 8.19, 4.96], [0.9, 6.48, 5.52], [2.68, 10.45, 6.07], [0.9, 8.75, 6.64], [2.68, 7.05, 7.21], [0.88, 11.01, 7.77], [2.69, 9.32, 8.31], [0.91, 7.59, 8.89], [2.69, 5.94, 9.5], [0.89, 9.88, 10.03], [2.69, 8.15, 10.48], [0.86, 6.6, 11.65], [2.69, 10.31, 11.62], [2.68, 8.14, 12.78], [0.89, 9.86, 13.2], [2.69, 5.95, 13.76], [0.88, 7.59, 14.33], [2.68, 9.34, 14.92], [0.9, 11.02, 15.48], [2.68, 7.07, 16.03], [0.9, 8.76, 16.61], [2.68, 10.46, 17.18], [0.89, 6.5, 17.75], [2.68, 8.19, 18.3], [0.9, 9.89, 18.88], [2.68, 5.94, 19.45], [0.9, 7.61, 19.99], [2.68, 9.35, 20.57], [0.9, 11.01, 21.17], [4.47, 11.01, 2.09], [6.26, 9.35, 2.7], [4.47, 7.6, 3.28], [6.26, 5.93, 3.82], [4.47, 9.89, 4.38], [6.26, 8.19, 4.96], [4.47, 6.48, 5.52], [6.26, 10.45, 6.07], [4.47, 8.75, 6.64], [6.26, 7.05, 7.22], [4.49, 11.01, 7.77], [6.27, 9.33, 8.31], [4.46, 7.59, 8.89], [6.24, 5.93, 9.51], [4.48, 9.88, 10.02], [6.23, 8.17, 10.46], [4.51, 6.6, 11.64], [6.29, 10.35, 11.63], [6.31, 8.17, 12.78], [4.49, 9.86, 13.21], [6.31, 5.95, 13.73], [4.49, 7.59, 14.33], [6.26, 9.36, 14.94], [4.47, 11.03, 15.48], [6.26, 7.07, 16.05], [4.47, 8.76, 16.61], [6.25, 10.47, 17.19], [4.48, 6.5, 17.75], [6.26, 8.2, 18.31], [4.47, 9.9, 18.88], [6.26, 5.94, 19.45], [4.47, 7.61, 19.99], [6.25, 9.35, 20.57], [4.47, 11.01, 21.17], [-4.46, 6.7, 11.83]], "top_of_the_easiest_route_A": [[-0.89, 10.37, 0.0], [-2.68, 6.55, 0.0], [-2.68, 8.78, 1.15], [-0.89, 7.06, 1.56], [-0.89, 7.06, 21.7], [-2.68, 8.78, 22.12], [2.68, 4.71, 0.0], [0.89, 0.9, 0.0], [0.89, 3.13, 1.15], [2.68, 1.4, 1.56], [2.68, 1.4, 21.7], [0.89, 3.13, 22.12], [2.68, 10.37, 0.0], [0.89, 6.55, 0.0], [0.89, 8.78, 1.15], [2.68, 7.06, 1.56], [2.68, 7.06, 21.7], [0.89, 8.78, 22.12], [6.26, 10.37, 0.0], [4.47, 6.55, 0.0], [4.47, 8.78, 1.15], [6.26, 7.06, 1.56], [6.26, 7.06, 21.7], [4.47, 8.78, 22.12], [-2.69, 11.01, 2.09], [-0.9, 9.35, 2.7], [-2.69, 7.61, 3.28], [-0.9, 5.94, 3.81], [-2.69, 9.9, 4.38], [-0.91, 8.2, 4.96], [-2.7, 6.5, 5.52], [-0.92, 10.47, 6.08], [-2.7, 8.76, 6.65], [-0.91, 7.06, 7.23], [-2.72, 11.02, 7.77], [-0.92, 9.34, 8.32], [-2.7, 7.59, 8.93], [-0.88, 5.94, 9.51], [-2.71, 9.87, 10.04], [-0.86, 8.17, 10.47], [-2.55, 6.57, 11.44], [-0.92, 10.35, 11.62], [-0.98, 8.16, 12.79], [-2.63, 10.02, 13.27], [-0.91, 5.93, 13.75], [-2.63, 7.62, 14.48], [-0.87, 9.35, 14.96], [-2.65, 11.04, 15.52], [-0.86, 7.04, 16.07], [-2.66, 8.77, 16.67], [-0.87, 10.46, 17.21], [-2.65, 6.48, 17.75], [-0.87, 8.19, 18.32], [-2.67, 9.89, 18.91], [-0.88, 5.92, 19.45], [-2.67, 7.6, 19.99], [-0.88, 9.35, 20.57], [-2.67, 11.01, 21.18], [0.89, 5.36, 2.09], [2.68, 3.7, 2.7], [0.88, 1.96, 3.28], [2.67, 0.28, 3.82], [0.88, 4.24, 4.37], [2.67, 2.54, 4.96], [0.87, 0.85, 5.52], [2.66, 4.8, 6.08], [0.87, 3.12, 6.63], [2.66, 1.42, 7.22], [0.89, 5.38, 7.78], [2.66, 3.69, 8.33], [0.84, 1.98, 8.88], [2.64, 0.3, 9.46], [0.9, 4.26, 10.06], [2.64, 2.53, 10.46], [0.57, 0.92, 11.19], [2.71, 4.83, 11.62], [2.97, 2.69, 12.78], [0.93, 4.27, 13.2], [2.82, 0.19, 13.93], [0.98, 1.97, 14.32], [2.72, 3.72, 14.97], [0.9, 5.36, 15.48], [2.71, 1.41, 16.09], [0.92, 3.1, 16.61], [2.69, 4.81, 17.21], [0.92, 0.83, 17.75], [2.7, 2.54, 18.32], [0.91, 4.23, 18.89], [2.7, 0.27, 19.44], [0.91, 1.95, 19.99], [2.69, 3.7, 20.58], [0.9, 5.36, 21.17], [0.88, 11.01, 2.09], [2.68, 9.36, 2.7], [0.88, 7.61, 3.28], [2.67, 5.94, 3.82], [0.88, 9.9, 4.38], [2.66, 8.21, 4.95], [0.88, 6.5, 5.52], [2.66, 10.48, 6.07], [0.87, 8.77, 6.64], [2.66, 7.07, 7.2], [0.85, 11.04, 7.77], [2.65, 9.36, 8.31], [0.9, 7.61, 8.9], [2.68, 5.98, 9.52], [0.87, 9.91, 10.02], [2.67, 8.22, 10.49], [0.89, 6.61, 11.68], [2.62, 10.47, 11.65], [2.7, 8.17, 12.78], [0.87, 9.8, 13.23], [2.69, 5.96, 13.76], [0.88, 7.58, 14.33], [2.71, 9.29, 14.95], [0.92, 11.01, 15.49], [2.69, 7.04, 16.04], [0.92, 8.74, 16.62], [2.7, 10.44, 17.18], [0.91, 6.48, 17.75], [2.7, 8.18, 18.3], [0.91, 9.89, 18.89], [2.7, 5.93, 19.45], [0.91, 7.6, 19.99], [2.69, 9.35, 20.57], [0.91, 11.01, 21.17], [4.46, 11.01, 2.09], [6.25, 9.36, 2.69], [4.46, 7.61, 3.28], [6.24, 5.94, 3.82], [4.46, 9.9, 4.37], [6.24, 8.2, 4.95], [4.45, 6.5, 5.52], [6.25, 10.47, 6.06], [4.44, 8.78, 6.62], [6.22, 7.08, 7.2], [4.45, 11.04, 7.77], [6.23, 9.38, 8.3], [4.41, 7.65, 8.87], [6.14, 5.95, 9.48], [4.42, 9.97, 10.06], [6.15, 8.25, 10.42], [4.51, 6.62, 11.61], [6.29, 10.4, 11.63], [6.28, 8.17, 12.74], [4.49, 9.86, 13.17], [6.31, 5.95, 13.75], [4.51, 7.58, 14.33], [6.3, 9.31, 14.9], [4.53, 10.97, 15.52], [6.31, 7.05, 16.02], [4.5, 8.72, 16.61], [6.29, 10.43, 17.19], [4.5, 6.49, 17.75], [6.28, 8.18, 18.3], [4.49, 9.88, 18.88], [6.27, 5.93, 19.46], [4.48, 7.6, 19.98], [6.26, 9.34, 20.57], [4.48, 11.01, 21.17], [-5.18, 6.76, 12.45]]}, "run_times": ["search for forms and paths on the learned potential PET-MAD, 12 runs (108 to 161 atoms): 2 to 365 s each on 8 vCPUs (AMD EPYC, Intel Xeon).", "search for forms and paths on the learned potential PET-MAD (161 atoms): 1,590 s on 16 vCPUs (AMD EPYC).", "r²SCAN relaxations of forms, paths and saddles in the DFT code, 13 runs (160 to 161 atoms): 125 to 1,720 s each on 16 vCPUs (AMD EPYC, Intel Xeon).", "r²SCAN single point, with a search for lower electronic states, in the DFT code, 15 runs (108 to 161 atoms): 37 to 78 s each on one H100.", "PBEsol stresses of the perfect crystal, for its lattice, in the DFT code (1 atoms): 4 s on 16 vCPUs (AMD EPYC).", "PBEsol single point, with a search for lower electronic states, in the DFT code, 8 runs (108 to 161 atoms): 23 to 40 s each on one H100.", "RPBE stresses of the perfect crystal, for its lattice, in the DFT code (1 atoms): 5 s on 16 vCPUs (AMD EPYC).", "RPBE single point, with a search for lower electronic states, in the DFT code, 8 runs (108 to 161 atoms): 26 to 43 s each on one H100.", "r²SCAN relaxations of forms, paths and saddles in the DFT code, 4 runs (108 to 109 atoms): 211 to 590 s each on 8 vCPUs (AMD EPYC, Intel Xeon).", "r²SCAN single point, with a search for lower electronic states, in the DFT code (108 atoms): 441 s on 16 vCPUs (AMD EPYC).", "PBEsol single point, with a search for lower electronic states, in the DFT code (108 atoms): 281 s on 16 vCPUs (AMD EPYC).", "RPBE single point, with a search for lower electronic states, in the DFT code (108 atoms): 298 s on 16 vCPUs (AMD EPYC)."]}